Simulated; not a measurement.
{"formula": "CaTi4Te8", "space_group": "R-3m", "property": "altermagnetism and spin splitting", "method": {"name": "r²SCAN+rVV10", "program": "dft", "known_error": "Its classing of a given order agreed with a second analysis for all 137 antiferromagnets in our tests, so it is as sure as the calculated order and structure."}, "notes": ["The values leave out spin–orbit coupling.", "The remaining notes are on the crystal's structure and ground state.", "r²SCAN+rVV10 can give a metal moments that are too large, or that the real one lacks, and can choose the wrong order."], "caution": "The crystal's structure or ground state is in some doubt; see the notes after the results.", "structure": {"cell": {"a": 7.739, "c": 22.229}, "sites": [["Ca", "3a", 0, 0, 0], ["Ti", "3b", 0, 0, 0.5], ["Ti", "9d", 0.5, 0, 0.5], ["Te", "6c", 0, 0, 0.2419], ["Te", "18h", 0.1632, 0.8368, 0.5752]], "relaxed_in": "r²SCAN+rVV10", "starting_structure": "a guess, made by putting other elements into another crystal's structure, and relaxing or resizing it with learned potentials"}, "values": {"is_altermagnet": false, "largest_spin_moment_within_a_sphere_μB": 0.69}, "ground_state": {"method": "r²SCAN+rVV10", "program": "dft", "energy_above_hull_meV_per_atom": 56, "magnetic_order": "antiferromagnetic", "kind_of_order_is_decided_in_this_method": false}, "notes_on_the_results": {"notes": ["In the calculated order, spins are parallel out to 6.70 Å, and opposed in all of the Ti1–Ti2 pairs at 7.74 Å and in 2/5 of the Ti2–Ti2 pairs at 7.74 Å. An element's sites are numbered as they come in the structure. The real crystal's pattern can be another.", "It isn't an altermagnet, since a translation takes one spin's atoms to the other's, which makes the two spins' bands the same at every k-point. None of the orders that were searched is one.", "The remaining notes are on the crystal's structure and ground state.", "The magnetic order is undecided, since the lowest states are too close to rank with confidence."]}}